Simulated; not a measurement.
{"series": "Vacancies, alone or with a guest, diffusing along the Σ3 (112)[1-10] symmetric tilt boundary of CoAl (CsCl type)", "what_changes": "the moving element", "about": "These values are gathered from the members' own records, and the series may have further members that aren't given here. A pair of members is compared in the methods that have both. The methods disagree on it if two put it in opposite orders, each by more than any stated margin, and it's otherwise too close to tell if one is within that margin. Signs are counted likewise. A percentage is null where the mean size is within the margin. Agreement between methods doesn't show that they're right.", "quantities": [{"quantity": "migration barrier in the easiest direction, in eV", "methods_and_checks": ["Each migration barrier counts from the lowest state in its own cell, so a boundary that binds the mover can have a higher one than the crystal and still carry more. A migration barrier leaves out the cost of forming the defect. Antisites weren't sought beside a guest, while one of the host's own defects stands for any small group that was found with that atom less or more. Too few measurements could be compared to pass or fail our migration barriers in conducting compounds. The mean error of r²SCAN was 1.56 eV for 3 loosely measured activation energies of guests in films of TiN (205% of their size, with all of ours too high). Such measurements disagree widely, and a film may have open gaps between its grains."]}, {"quantity": "segregation energy of the lowest state, in eV (negative where it's bound)"}, {"quantity": "migration barrier in the easiest direction less the perfect crystal's, in eV"}, {"quantity": "activation energy of that mover's dilute flux in the easiest direction less the perfect crystal's, in eV (with the segregation energy counted)"}]}